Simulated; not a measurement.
{"formula": "LaInOSe2", "space_group": "Aem2", "property": "pair of antisites", "of": {"defect": "In and La on each other's sites", "charge": 0}, "method": {"name": "r²SCAN supercell, relaxed in a fixed cell", "program": "dft", "known_error": "It wasn't checked against measurement; in our tests larger cells changed it by up to 0.52 eV, and may change it by more where the two atoms aren't neighbours or leave their sites."}, "notes": ["Two nearby atoms of unlike elements, from among In and La, were exchanged in a supercell of 80 atoms that repeats every 11.9 Å, and all atoms were relaxed in the fixed cell.", "Only the neutral defect was calculated, though in a crystal with a gap a charged one may cost less.", "The remaining notes are on the crystal's structure and ground state.", "The gap in r²SCAN is typically 20 to 30% too narrow, by our tests."], "structure": {"cell": {"a": 13.417, "b": 5.831, "c": 5.927}, "sites": [["La", "4c", 0.0899, 0.25, 0], ["In", "4c", 0.3907, 0.25, 0.4379], ["O", "4a", 0, 0, 0.2483], ["Se", "4c", 0.2059, 0.25, 0.5009], ["Se", "4c", 0.4134, 0.25, 0.9843]], "relaxed_in": "r²SCAN", "starting_structure": "a guess, made by putting other elements into another crystal's structure, and relaxing or resizing it with learned potentials"}, "values": {"energy_to_exchange_two_nearby_atoms_eV": 2.87}, "ground_state": {"method": "r²SCAN", "program": "dft", "energy_above_hull_meV_per_atom": 0, "magnetic_order": "none"}, "notes_on_the_results": {"notes": ["The cheapest pair is In–La (4.99 Å), whose exchange takes 2.87 eV.", "The mean distance to the atoms that were nearest to each site goes from 2.62 to 2.94 Å with La on In's site (3 Se, which end at 2.76 to 3.04 Å) and from 2.40 to 2.19 Å with In on La's site (4 O). The distances that shorten by 0.4 Å or more, to under 3.6 Å, are 1 In–Se from 3.31 to 2.77 Å and 1 In–Se from 3.97 to 3.52 Å. One Se atom moves by 0.7 Å.", "The crystal's gap in r²SCAN is 1.31 eV, and the swap leaves no level deep in it, and no free electrons or holes.", "The swap is set against the supercell relaxed without it, which lies 0.07 eV under the undistorted crystal. A learned potential (PET-OMat) gave DFT its first guesses, and found no other low minimum by pushing the atoms around this pair, leaving aside any in which it goes back. Also relaxed: In–La (5.23 Å), 0.14 eV higher; In–La (4.80 Å), 0.17 eV higher."]}, "run_times": {"this_property": ["The learned potential PET-OMat, relaxations of a supercell with an antisite pair (80 atoms, 3 defect positions): 94 s on 16 vCPUs (AMD EPYC).", "r²SCAN relaxation in a fixed cell, 4 runs (80 atoms, 6 k-points): from 54 s (6 steps) to 2.4 min (7 steps) on 16 vCPUs, summing to 6.1 min.", "r²SCAN single point, 9 runs (80 atoms): from 57 s to 94 s (both of those: 12 k-points) on 16 vCPUs (AMD EPYC), summing to 11 min.", "r²SCAN single point, 2 runs (10 atoms): 12 s (48 k-points) and 13 s (96 k-points) on 4 vCPUs.", "Together these used 5.0 vCPU-hours.", "Its runs, timed or not, include those on the perfect crystal."]}}